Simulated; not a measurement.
{"material": "P2₁3 FeSi(100) on I-42m Cu₂HgSiTe₄(001)", "family": "junctions of semiconductors and insulators", "design": {"substrate": "Cu2HgSiTe4", "film": "FeSi", "fit": 1}, "method": "One abrupt interface between two stoichiometric slabs in vacuum, at 0 K, with the film strained to the substrate. Indices are on the axes of each space group's standard setting. Each crystal was relaxed beforehand in r²SCAN+rVV10 in VASP. The learned potential PET-MAD ranked its faces and endings, and with D3 chose the arrangement, and but for magnetic metals and some other magnets set the film's thinning and inner displacements and each slab's far face, which DFT holds as they are. r²SCAN+rVV10 in our DFT code (PAW, 480 eV, dipole correction) relaxed up to 6 Å on each side of the interface, and the same atoms of each slab alone, for up to three pairs of endings. The values are those of the pair with the highest work of separation less the cost of its two cuts, which is the potential's less what the bare slabs gain in DFT. Band edges are those of the unstrained bulk crystals in HSE06, plus any spin–orbit shift from r²SCAN in VASP, lined up by the atoms' potentials in each slab's middle, and followed to the interface along any field there.", "check_against_measurements": {"summary": "The valence offsets were compared with published measurements on 103 pairs, whatever face was measured, and the conduction offsets on 40, many of them derived from measured gaps. They were 0.91 and 0.93 eV off (root mean square). Half of the valence offsets were within 0.38 eV, but 19 missed by over 1 eV, and the worst by 3.9 eV. Sorted afterwards, those with a face that is said to be made neutral by a partly filled plane, or with a warning of a field, did no better than predicting no change, and those with a gap of over 6 eV were about 1.2 eV off. The work and the dipole are unchecked. About a fifth of the library was added after this comparison: most of its magnets, ordered alloys and semimetals, every crystal of over 24 atoms, and those with Pr, Nd or a noble gas.", "properties": {"valence offset": {"bar": "missed, with a mean error in a change of 0.92 eV, against a bar of 0.35 and 1.76 for predicting no change", "least_change_taken_as_resolved": "0.95 eV"}, "conduction offset": {"bar": "missed, with a mean error in a change of 0.70 eV, against a bar of 0.35 and 1.42 for predicting no change", "least_change_taken_as_resolved": "0.95 eV"}}}, "warnings": ["Spin–orbit coupling may close or invert Cu₂HgSiTe₄'s gap, which these edges don't allow for, so they may be out by a few tenths of an eV.", "FeSi is taken to have no magnetic order, and so has no spin here, whether or not r²SCAN would give it a moment.", "Nothing tests how far the two crystals would react in time, or whether this interface could be grown. Other faces, endings or oxygen contents can give very different values."], "caution": "Some of these results are doubtful; see the notes after them.", "substrate": {"formula": "Cu2HgSiTe4", "space_group": "I-42m", "lattice_lengths_A": [6.121, 6.121, 11.793], "face": "(001)", "cells_in_the_ending": 1, "outer_planes_before_relaxing": "Cu, Te₂ at 1.4 Å, HgSi at 2.9 Å (the cut goes through a plane of Cu₂, and leaves it partly filled, with Cu)", "on_the_relaxed_bare_face": "each element's outermost atom lies at a depth of 0.0 Å for Cu, 0.0 Å for Te, 1.6 Å for Hg and 1.7 Å for Si", "hse06_gap_eV": 0.69, "r2scan_rvv10_gap_without_spin_orbit_coupling_eV": 0.3, "spin_orbit_coupling_included": true, "bare_ionisation_energy_eV": 4.79, "bare_electron_affinity_eV": 4.1}, "film": {"formula": "FeSi", "space_group": "P2_13", "lattice_lengths_A": [4.399, 4.399, 4.399], "face": "(100)", "cells_in_the_ending": 1, "outer_planes_before_relaxing": "FeSi, FeSi at 0.9 Å, FeSi at 2.2 Å", "on_the_relaxed_bare_face": "each element's outermost atom lies at a depth of 0.0 Å for Si and 0.0 Å for Fe", "note": "The lattice lengths are the unstrained crystal's, and the bare levels the strained film's.", "hse06_gap_eV": 1.46, "r2scan_rvv10_gap_without_spin_orbit_coupling_eV": 0.33, "spin_orbit_coupling_included": false, "bare_ionisation_energy_eV": 5.3, "bare_electron_affinity_eV": 3.85}, "fit": "2 cells of FeSi(100) on 1 of Cu₂HgSiTe₄(001), with [011] along [100], in 37.5 Å² and 120 atoms; the film is strained by −1.6% and −1.6% in the plane and +1.5% along its normal", "values": {"valence_offset_eV": -0.26, "conduction_offset_eV": 0.5, "work_of_separation_J_per_m2": 1.73, "shortest_distance_across_A": 2.41, "interface_dipole_eV": 0.25, "alignment": "straddling (type I), with the lower conduction edge in Cu₂HgSiTe₄ and the higher valence edge in Cu₂HgSiTe₄"}, "standard_errors": {}, "definitions": {"valence_offset_eV": "The film's valence edge less the substrate's.", "conduction_offset_eV": "The film's conduction edge less the substrate's.", "work_of_separation_J_per_m2": "The energy to part the interface into two relaxed slabs, with the film still strained.", "shortest_distance_across_A": "The shortest distance between an atom of the substrate and one of the film.", "interface_dipole_eV": "How far joining raises the film's levels against the substrate's, from where a common vacuum level puts them."}, "search": ["the learned potential PET-MAD, with D3's dispersion, relaxed 32 placings, and has a work of separation of 1.85 J/m² for this one", "Cu₂HgSiTe₄ ends, before relaxing and in one cell of its face, in Cu, Te₂ at 1.4 Å, HgSi at 2.9 Å (the cut goes through a plane of Cu₂, and leaves it partly filled, with Cu)", "FeSi ends, before relaxing and in one cell of its face, in FeSi, FeSi at 0.9 Å, FeSi at 2.2 Å", "FeSi is chiral, and the search may have laid it in either hand"], "other_endings": [], "bonding": "shortest distance across 2.41 Å (Si–Cu, the film's atom first); contacts within 1.17 times their covalent radii and 0.7 Å of both atoms' shortest: Si–Cu 5.3 per nm² at 2.41–2.45 Å, Fe–Te 5.3 per nm² at 2.44 Å, Fe–Cu 8.0 per nm² at 2.60–2.75 Å", "structure": {"cell_A": [[6.121, 0.0, 0.0], [0.0, 6.121, 0.0], [0.0, 0.0, 60.48]], "symbols": "Cu Te Te Hg Si Te Te Cu Cu Te Te Hg Si Te Te Cu Cu Te Te Hg Si Te Te Cu Cu Te Te Hg Si Te Te Cu Fe Si Si Fe Fe Si Si Fe Fe Si Si Fe Fe Si Si Fe Fe Si Si Fe Fe Si Si Fe Fe Si Si Fe Fe Si Si Fe Fe Si Si Fe Fe Si Si Fe Fe Si Si Fe Fe Si Si Fe Fe Si Si Fe Fe Si Si Fe Fe Si Si Fe Fe Si Si Fe Fe Si Si Fe Fe Si Si Fe Fe Si Si Fe Fe Si Si Fe Fe Si Si Fe Fe Si Si Fe", "substrate_atoms": 32, "positions_from_the_learned_potential_A": [[3.06, 0.05, 7.08], [1.2, 4.62, 7.11], [4.97, 1.53, 7.11], [3.05, 3.05, 8.6], [6.12, 6.12, 8.77], [4.69, 4.71, 10.32], [1.43, 1.41, 10.33], [6.12, 3.06, 11.68], [3.06, 6.12, 11.68], [4.46, 1.66, 13.03], [1.66, 4.46, 13.03], [0.0, 0.0, 14.62], [3.06, 3.06, 14.62], [1.66, 1.66, 16.22], [4.46, 4.46, 16.22], [3.06, 0.0, 17.57], [0.0, 3.06, 17.57], [1.4, 4.72, 18.92], [4.72, 1.4, 18.92], [3.06, 3.06, 20.52], [0.0, 0.0, 20.52], [4.72, 4.72, 22.12], [1.4, 1.4, 22.12], [6.12, 3.06, 23.47], [3.06, 6.12, 23.47], [4.51, 1.6, 24.88], [1.75, 4.37, 24.74], [0.2, 5.76, 26.53], [3.09, 3.01, 26.46], [1.16, 1.98, 27.84], [3.95, 5.02, 27.88], [0.08, 4.13, 28.94], [0.49, 5.64, 53.36], [5.66, 3.52, 53.4], [1.94, 4.03, 52.71], [4.12, 4.99, 52.49], [1.97, 5.84, 51.26], [5.98, 4.99, 51.21], [0.43, 1.36, 50.38], [1.28, 3.46, 50.28], [0.43, 5.67, 49.07], [5.59, 3.46, 48.97], [1.96, 4.03, 48.17], [4.18, 4.99, 48.07], [1.96, 5.83, 46.85], [5.98, 4.99, 46.74], [0.44, 1.36, 45.94], [1.28, 3.45, 45.84], [0.43, 5.67, 44.61], [5.59, 3.46, 44.51], [1.96, 4.03, 43.71], [4.18, 4.99, 43.61], [1.96, 5.83, 42.38], [5.98, 4.99, 42.28], [0.44, 1.36, 41.48], [1.28, 3.45, 41.37], [0.43, 5.67, 40.15], [5.59, 3.46, 40.05], [1.96, 4.03, 39.25], [4.18, 4.99, 39.15], [1.96, 5.83, 37.92], [5.98, 4.99, 37.81], [0.44, 1.36, 37.02], [1.28, 3.45, 36.91], [0.43, 5.67, 35.69], [5.59, 3.46, 35.58], [1.96, 4.03, 34.79], [4.18, 4.99, 34.69], [1.96, 5.84, 33.47], [5.99, 5.0, 33.36], [0.46, 1.36, 32.53], [1.29, 3.47, 32.51], [0.47, 5.63, 31.23], [5.57, 3.42, 31.14], [2.07, 4.16, 30.39], [4.21, 5.06, 30.32], [3.55, 2.58, 53.36], [2.6, 0.46, 53.4], [5.0, 0.97, 52.71], [1.06, 1.93, 52.49], [5.03, 2.78, 51.26], [2.92, 1.93, 51.21], [3.5, 4.42, 50.38], [4.34, 0.4, 50.28], [3.49, 2.61, 49.07], [2.53, 0.4, 48.97], [5.02, 0.97, 48.17], [1.12, 1.93, 48.07], [5.02, 2.77, 46.85], [2.92, 1.92, 46.74], [3.5, 4.42, 45.94], [4.34, 0.39, 45.84], [3.49, 2.61, 44.61], [2.53, 0.39, 44.51], [5.02, 0.97, 43.71], [1.12, 1.93, 43.61], [5.02, 2.77, 42.38], [2.92, 1.92, 42.28], [3.5, 4.42, 41.48], [4.34, 0.39, 41.37], [3.49, 2.61, 40.15], [2.53, 0.39, 40.05], [5.02, 0.97, 39.25], [1.12, 1.93, 39.15], [5.02, 2.77, 37.92], [2.92, 1.92, 37.81], [3.5, 4.42, 37.02], [4.34, 0.39, 36.91], [3.49, 2.61, 35.69], [2.53, 0.39, 35.58], [5.02, 0.96, 34.79], [1.11, 1.93, 34.69], [5.02, 2.77, 33.48], [2.93, 1.92, 33.38], [3.5, 4.43, 32.55], [4.35, 0.4, 32.5], [3.5, 2.57, 31.29], [2.56, 0.42, 30.99], [5.09, 1.07, 30.37], [1.12, 2.06, 30.29]], "relaxed_positions_A": [[3.06, 0.05, 7.08], [1.2, 4.62, 7.11], [4.97, 1.53, 7.11], [3.05, 3.05, 8.6], [6.12, 6.12, 8.77], [4.69, 4.71, 10.32], [1.43, 1.41, 10.33], [6.12, 3.06, 11.68], [3.06, 6.12, 11.68], [4.46, 1.66, 13.03], [1.66, 4.46, 13.03], [0.0, 0.0, 14.62], [3.06, 3.06, 14.62], [1.66, 1.66, 16.22], [4.46, 4.46, 16.22], [3.06, 0.0, 17.57], [0.0, 3.06, 17.57], [1.4, 4.72, 18.92], [4.72, 1.4, 18.92], [3.06, 3.06, 20.52], [0.0, 0.0, 20.52], [4.72, 4.72, 22.12], [1.4, 1.4, 22.12], [6.12, 3.06, 23.47], [3.06, 6.12, 23.47], [4.52, 1.6, 24.87], [1.77, 4.36, 24.72], [0.18, 5.8, 26.44], [3.1, 3.03, 26.47], [1.16, 1.97, 27.85], [3.99, 5.06, 27.88], [0.11, 4.15, 28.97], [0.48, 5.64, 53.4], [5.65, 3.52, 53.44], [1.94, 4.03, 52.75], [4.12, 4.99, 52.52], [1.96, 5.84, 51.29], [5.98, 4.99, 51.25], [0.43, 1.36, 50.41], [1.27, 3.46, 50.32], [0.43, 5.67, 49.11], [5.59, 3.46, 49.0], [1.95, 4.03, 48.21], [4.17, 4.99, 48.11], [1.95, 5.83, 46.88], [5.98, 4.98, 46.78], [0.43, 1.35, 45.98], [1.27, 3.45, 45.87], [0.43, 5.67, 44.65], [5.58, 3.45, 44.55], [1.95, 4.03, 43.75], [4.17, 4.99, 43.64], [1.95, 5.83, 42.42], [5.98, 4.98, 42.31], [0.43, 1.35, 41.52], [1.27, 3.45, 41.41], [0.43, 5.67, 40.19], [5.58, 3.45, 40.08], [1.95, 4.03, 39.28], [4.17, 4.99, 39.18], [1.95, 5.83, 37.96], [5.98, 4.98, 37.85], [0.43, 1.35, 37.05], [1.27, 3.45, 36.95], [0.43, 5.67, 35.72], [5.58, 3.45, 35.62], [1.95, 4.02, 34.81], [4.17, 4.99, 34.73], [1.95, 5.84, 33.5], [5.97, 5.01, 33.39], [0.44, 1.36, 32.55], [1.26, 3.47, 32.54], [0.46, 5.62, 31.27], [5.56, 3.42, 31.16], [2.06, 4.14, 30.44], [4.18, 5.04, 30.32], [3.54, 2.58, 53.4], [2.59, 0.46, 53.44], [5.0, 0.97, 52.75], [1.05, 1.93, 52.52], [5.03, 2.78, 51.29], [2.92, 1.93, 51.25], [3.49, 4.42, 50.41], [4.34, 0.4, 50.32], [3.49, 2.61, 49.11], [2.52, 0.4, 49.0], [5.01, 0.96, 48.21], [1.11, 1.93, 48.11], [5.01, 2.77, 46.88], [2.91, 1.92, 46.78], [3.49, 4.41, 45.98], [4.33, 0.39, 45.87], [3.49, 2.61, 44.65], [2.52, 0.39, 44.55], [5.01, 0.96, 43.75], [1.11, 1.93, 43.64], [5.01, 2.77, 42.42], [2.91, 1.92, 42.31], [3.49, 4.41, 41.52], [4.33, 0.39, 41.41], [3.49, 2.61, 40.19], [2.52, 0.39, 40.08], [5.01, 0.96, 39.28], [1.11, 1.93, 39.18], [5.01, 2.77, 37.96], [2.91, 1.92, 37.85], [3.49, 4.41, 37.05], [4.33, 0.39, 36.95], [3.49, 2.61, 35.72], [2.52, 0.39, 35.62], [5.02, 0.96, 34.81], [1.1, 1.92, 34.73], [5.01, 2.77, 33.52], [2.91, 1.94, 33.4], [3.49, 4.42, 32.57], [4.33, 0.4, 32.53], [3.49, 2.55, 31.32], [2.55, 0.41, 31.03], [5.07, 1.04, 30.41], [1.09, 2.04, 30.28]], "largest_force_eV_per_A": 0.016}, "notes_on_the_results": {"known_limit": "Our DFT code often warns that a k-mesh, which is shifted off Γ, lacks the crystal's symmetry. For 107 bulk crystals with that warning, the HSE06 gaps were within 0.1 eV of VASP's. Its effect on the slabs is untested. ", "warnings": ["Cu₂HgSiTe₄'s bare levels, and so the dipole, are those of its partly filled plane, and may be far from a real surface's. So may the line-up, where the crystals hardly bond.", "Alone, the slab of FeSi has states deep in its gap, as a face that isn't fully reconstructed does. Its bare levels, the dipole and the work may therefore be far from a real surface's, and so may the line-up where the crystals hardly bond.", "The joined cell has next to no gap in r²SCAN, so the offsets depend on how the states there are filled.", "Alone, the slab of Cu₂HgSiTe₄ has rearranged, moving an atom of Cu by 1.3 Å. Its bare levels are that slab's, and the work is measured against it."]}, "run_times": ["structure search with the learned potential PET-MAD and D3 (120 atoms): 293 s on 16 vCPUs (AMD EPYC).", "r²SCAN+rVV10 potentials and edges of a bulk crystal in our DFT code, 2 runs (8 atoms): 6 to 10 s each on 16 vCPUs (AMD EPYC).", "HSE06 band edges of a bulk crystal in our DFT code, 2 runs (8 atoms): 10 to 24 s each on 16 vCPUs (AMD EPYC).", "r²SCAN+rVV10 relaxation of a slab in our DFT code, 3 runs (32 to 120 atoms): 106 to 827 s each on 16 vCPUs (Intel Xeon).", "r²SCAN+rVV10 single point of a slab in our DFT code, 3 runs (32 to 120 atoms): 28 to 323 s each on 16 vCPUs (AMD EPYC, Intel Xeon)."]}